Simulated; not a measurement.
{"series": "The (111) films of Ir (fcc), with O on the upper face", "what_changes": "the thickness", "about": "These values are gathered from the members' own records, and the series may have further members that aren't given here. A pair of members is compared in the methods that have both. The methods disagree on it if two put it in opposite orders, each by more than any stated margin, and it's otherwise too close to tell if one is within that margin. Signs are counted likewise. A percentage is null where the mean size is within the margin. Agreement between methods doesn't show that they're right.", "quantities": [{"quantity": "the ballistic conductance per area along [10-1], in 1/(fΩ m²)", "methods_and_checks": ["Plane-wave DFT in VASP, for perfect, free-standing cuts through the crystal, relaxed in r²SCAN, and scaled to each other method's lattice. The cover has one atom in every 2 repeats of the bare film, or 7.8 per nm². It's perfectly ordered, so it changes the bands but scatters nothing. Its atoms lie 2.7 Å apart, in rows that are 4.7 Å apart and run at 60° to [10-1] and 30° to [1-21]. PBEsol+SOC has spin–orbit coupling. Sizes are nominal. The ballistic conductance counts the open channels at 300 K, and isn't a resistivity. It hasn't been checked against measurements."], "members": [{"member": "0.67 nm, of Ir6O", "note": "It has moments in r²SCAN, unlike the bulk in these runs. r²SCAN tends to overestimate a metal's moments, so they may be too large or spurious. The methods differ by over half on the largest moment, which is part of their spread.", "r²SCAN": 1.5, "PBEsol": 1.62, "RPBE": 1.57, "PBEsol+SOC": 1.4}, {"member": "1.11 nm, of Ir10O", "note": "Of the bare film. The largest moment in r²SCAN was 0.16 μB in the relaxation, and 0.00 μB in a final run from those moments, with a narrower smearing and denser k-points, so the moments are unsure.", "r²SCAN": 1.5, "PBEsol": 1.49, "RPBE": 1.46, "PBEsol+SOC": 1.3}, {"member": "1.78 nm, of Ir16O", "r²SCAN": 1.39, "PBEsol": 1.38, "RPBE": 1.36, "PBEsol+SOC": 1.27}, {"member": "3.11 nm, of Ir28O", "r²SCAN": 1.42, "PBEsol": 1.44, "RPBE": 1.41, "PBEsol+SOC": 1.34}], "agreement": {"margin": 0.06, "all methods": {"on_each_member's_sign": {"agree": 4, "disagree": 0}, "on_each_pair's_order": {"agree": 1, "disagree": 0, "too_close_to_tell": 5}}, "PBEsol against r²SCAN": {"on_each_member's_sign": {"agree": 4, "disagree": 0}, "on_each_pair's_order": {"agree": 3, "disagree": 0, "too_close_to_tell": 3}, "mean_difference": 0.03, "mean_absolute_difference_as_percent_of_the_mean_size": 2.8, "mean_absolute_difference_in_changes_between_members_as_percent_of_their_mean_size": 102.4}, "RPBE against r²SCAN": {"on_each_member's_sign": {"agree": 4, "disagree": 0}, "on_each_pair's_order": {"agree": 3, "disagree": 0, "too_close_to_tell": 3}, "mean_difference": -0.0025, "mean_absolute_difference_as_percent_of_the_mean_size": 2.6, "mean_absolute_difference_in_changes_between_members_as_percent_of_their_mean_size": 85.4}, "PBEsol+SOC against r²SCAN": {"on_each_member's_sign": {"agree": 4, "disagree": 0}, "on_each_pair's_order": {"agree": 1, "disagree": 0, "too_close_to_tell": 5}, "mean_difference": -0.125, "mean_absolute_difference_as_percent_of_the_mean_size": 8.6, "mean_absolute_difference_in_changes_between_members_as_percent_of_their_mean_size": 92.7}}}, {"quantity": "the ballistic conductance per area along [1-21], in 1/(fΩ m²)", "methods_and_checks": ["Plane-wave DFT in VASP, for perfect, free-standing cuts through the crystal, relaxed in r²SCAN, and scaled to each other method's lattice. The cover has one atom in every 2 repeats of the bare film, or 7.8 per nm². It's perfectly ordered, so it changes the bands but scatters nothing. Its atoms lie 2.7 Å apart, in rows that are 4.7 Å apart and run at 60° to [10-1] and 30° to [1-21]. PBEsol+SOC has spin–orbit coupling. Sizes are nominal. The ballistic conductance counts the open channels at 300 K, and isn't a resistivity. It hasn't been checked against measurements."], "members": [{"member": "0.67 nm, of Ir6O", "note": "It has moments in r²SCAN, unlike the bulk in these runs. r²SCAN tends to overestimate a metal's moments, so they may be too large or spurious. The methods differ by over half on the largest moment, which is part of their spread.", "r²SCAN": 1.55, "PBEsol": 1.61, "RPBE": 1.56, "PBEsol+SOC": 1.45}, {"member": "1.11 nm, of Ir10O", "note": "Of the bare film. The largest moment in r²SCAN was 0.16 μB in the relaxation, and 0.00 μB in a final run from those moments, with a narrower smearing and denser k-points, so the moments are unsure.", "r²SCAN": 1.52, "PBEsol": 1.52, "RPBE": 1.48, "PBEsol+SOC": 1.38}, {"member": "1.78 nm, of Ir16O", "r²SCAN": 1.43, "PBEsol": 1.43, "RPBE": 1.41, "PBEsol+SOC": 1.37}, {"member": "3.11 nm, of Ir28O", "r²SCAN": 1.48, "PBEsol": 1.49, "RPBE": 1.46, "PBEsol+SOC": 1.41}], "agreement": {"margin": 0.06, "all methods": {"on_each_member's_sign": {"agree": 4, "disagree": 0}, "on_each_pair's_order": {"agree": 1, "disagree": 0, "too_close_to_tell": 5}}, "PBEsol against r²SCAN": {"on_each_member's_sign": {"agree": 4, "disagree": 0}, "on_each_pair's_order": {"agree": 3, "disagree": 0, "too_close_to_tell": 3}, "mean_difference": 0.0175, "mean_absolute_difference_as_percent_of_the_mean_size": 1.2, "mean_absolute_difference_in_changes_between_members_as_percent_of_their_mean_size": 47.5}, "RPBE against r²SCAN": {"on_each_member's_sign": {"agree": 4, "disagree": 0}, "on_each_pair's_order": {"agree": 3, "disagree": 0, "too_close_to_tell": 3}, "mean_difference": -0.0175, "mean_absolute_difference_as_percent_of_the_mean_size": 1.5, "mean_absolute_difference_in_changes_between_members_as_percent_of_their_mean_size": 37.5}, "PBEsol+SOC against r²SCAN": {"on_each_member's_sign": {"agree": 4, "disagree": 0}, "on_each_pair's_order": {"agree": 1, "disagree": 0, "too_close_to_tell": 5}, "mean_difference": -0.0925, "mean_absolute_difference_as_percent_of_the_mean_size": 6.2, "mean_absolute_difference_in_changes_between_members_as_percent_of_their_mean_size": 67.5}}}, {"quantity": "the adsorption energy over half a molecule, in eV", "methods_and_checks": ["Plane-wave DFT in VASP, for perfect, free-standing cuts through the crystal, relaxed in r²SCAN, and scaled to each other method's lattice. The cover has one atom in every 2 repeats of the bare film, or 7.8 per nm². It's perfectly ordered, so it changes the bands but scatters nothing. Its atoms lie 2.7 Å apart, in rows that are 4.7 Å apart and run at 60° to [10-1] and 30° to [1-21]. PBEsol+SOC has spin–orbit coupling. Sizes are nominal. The ballistic conductance counts the open channels at 300 K, and isn't a resistivity. It hasn't been checked against measurements."], "members": [{"member": "0.67 nm, of Ir6O", "note": "It has moments in r²SCAN, unlike the bulk in these runs. r²SCAN tends to overestimate a metal's moments, so they may be too large or spurious. The methods differ by over half on the largest moment, which is part of their spread.", "r²SCAN": -1.62, "PBEsol": -1.76, "RPBE": -1.26}, {"member": "1.11 nm, of Ir10O", "note": "Of the bare film. The largest moment in r²SCAN was 0.16 μB in the relaxation, and 0.00 μB in a final run from those moments, with a narrower smearing and denser k-points, so the moments are unsure.", "r²SCAN": -1.7, "PBEsol": -1.82, "RPBE": -1.33}, {"member": "1.78 nm, of Ir16O", "r²SCAN": -1.68, "PBEsol": -1.79, "RPBE": -1.3}, {"member": "3.11 nm, of Ir28O", "r²SCAN": -1.7, "PBEsol": -1.81, "RPBE": -1.32}], "agreement": {"margin": 0.03, "all methods": {"on_each_member's_sign": {"agree": 4, "disagree": 0}, "on_each_pair's_order": {"agree": 2, "disagree": 0, "too_close_to_tell": 4}}, "PBEsol against r²SCAN": {"on_each_member's_sign": {"agree": 4, "disagree": 0}, "on_each_pair's_order": {"agree": 2, "disagree": 0, "too_close_to_tell": 4}, "mean_difference": -0.12, "mean_absolute_difference_as_percent_of_the_mean_size": 7.2, "mean_absolute_difference_in_changes_between_members_as_percent_of_their_mean_size": 38.5}, "RPBE against r²SCAN": {"on_each_member's_sign": {"agree": 4, "disagree": 0}, "on_each_pair's_order": {"agree": 3, "disagree": 0, "too_close_to_tell": 3}, "mean_difference": 0.372, "mean_absolute_difference_as_percent_of_the_mean_size": 22.2, "mean_absolute_difference_in_changes_between_members_as_percent_of_their_mean_size": 26.9}}}]}